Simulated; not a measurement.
{"series": "Competing phases: rock-salt MO with 4 Zn for M in 16 formula units, with its cations in a quasi-random order, stress-free", "what_changes": "M", "about": "These values are gathered from the members' own records, and the series may have further members that aren't given here. A pair of members is compared in the methods that have both. The methods disagree on it if two put it in opposite orders, each by more than any stated margin, and it's otherwise too close to tell if one is within that margin. Signs are counted likewise. A percentage is null where the mean size is within the margin. Agreement between methods doesn't show that they're right.", "quantities": [{"quantity": "the wurtzite phase's energy over the rock-salt one's, in meV per formula unit", "methods_and_checks": ["DFT in VASP at 0 K, in small ordered cells, from structures that the learned potential PET-MAD proposed. Each functional has its own relaxations, but for HSE06, which is on the r²SCAN+rVV10 structures. Of the checks against measurements that bear on such cells, r²SCAN+rVV10 passed 1 and missed none, as the members' records say. A doped cell is one arrangement in one shape of cell, either of which can decide the sign of a change."], "members": [{"member": "Ca", "r²SCAN+rVV10": 150.0, "PBEsol": 90.8, "LDA": 125.4, "HSE06": 63.4}, {"member": "Mg", "r²SCAN+rVV10": 110.0, "PBEsol": 79.8, "LDA": 105.3, "HSE06": 47.7}], "agreement": {"margin": 1.5, "all methods": {"on_each_member's_sign": {"agree": 2, "disagree": 0}, "on_each_pair's_order": {"agree": 1, "disagree": 0}}, "PBEsol against r²SCAN+rVV10": {"on_each_member's_sign": {"agree": 2, "disagree": 0}, "on_each_pair's_order": {"agree": 1, "disagree": 0}, "mean_difference": -44.7, "mean_absolute_difference_as_percent_of_the_mean_size": 34.4, "mean_absolute_difference_in_changes_between_members_as_percent_of_their_mean_size": 72.5}, "LDA against r²SCAN+rVV10": {"on_each_member's_sign": {"agree": 2, "disagree": 0}, "on_each_pair's_order": {"agree": 1, "disagree": 0}, "mean_difference": -14.6, "mean_absolute_difference_as_percent_of_the_mean_size": 11.3, "mean_absolute_difference_in_changes_between_members_as_percent_of_their_mean_size": 49.7}, "HSE06 against r²SCAN+rVV10": {"on_each_member's_sign": {"agree": 2, "disagree": 0}, "on_each_pair's_order": {"agree": 1, "disagree": 0}, "mean_difference": -74.4, "mean_absolute_difference_as_percent_of_the_mean_size": 57.3, "mean_absolute_difference_in_changes_between_members_as_percent_of_their_mean_size": 60.7}}}, {"quantity": "its energy over the compounds into which it could split, in meV per formula unit", "methods_and_checks": ["DFT in VASP at 0 K, in small ordered cells, from structures that the learned potential PET-MAD proposed. Each functional has its own relaxations, but for HSE06, which is on the r²SCAN+rVV10 structures. For such cells it has no check against measurements. A doped cell is one arrangement in one shape of cell, either of which can decide the sign of a change."], "members": [{"member": "Ca", "r²SCAN+rVV10": 137.0, "PBEsol": 136.1, "LDA": 139.0, "HSE06": 159.1}, {"member": "Mg", "r²SCAN+rVV10": 34.3, "PBEsol": 47.5, "LDA": 45.3, "HSE06": 62.0}], "agreement": {"margin": 1.5, "all methods": {"on_each_member's_sign": {"agree": 2, "disagree": 0}, "on_each_pair's_order": {"agree": 1, "disagree": 0}}, "PBEsol against r²SCAN+rVV10": {"on_each_member's_sign": {"agree": 2, "disagree": 0}, "on_each_pair's_order": {"agree": 1, "disagree": 0}, "mean_difference": 6.15, "mean_absolute_difference_as_percent_of_the_mean_size": 8.2, "mean_absolute_difference_in_changes_between_members_as_percent_of_their_mean_size": 13.7}, "LDA against r²SCAN+rVV10": {"on_each_member's_sign": {"agree": 2, "disagree": 0}, "on_each_pair's_order": {"agree": 1, "disagree": 0}, "mean_difference": 6.5, "mean_absolute_difference_as_percent_of_the_mean_size": 7.6, "mean_absolute_difference_in_changes_between_members_as_percent_of_their_mean_size": 8.8}, "HSE06 against r²SCAN+rVV10": {"on_each_member's_sign": {"agree": 2, "disagree": 0}, "on_each_pair's_order": {"agree": 1, "disagree": 0}, "mean_difference": 24.9, "mean_absolute_difference_as_percent_of_the_mean_size": 29.1, "mean_absolute_difference_in_changes_between_members_as_percent_of_their_mean_size": 5.5}}}]}